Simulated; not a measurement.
{"series": "Pairs of a vacancy of Zn with a defect on a site of Zn in zinc-blende ZnS, at the charge -1", "what_changes": "the partner", "about": "These values are gathered from the members' own records, and the series may have further members that aren't given here. A pair of members is compared in the methods that have both. The methods disagree on it if two put it in opposite orders, each by more than any stated margin, and it's otherwise too close to tell if one is within that margin. Signs are counted likewise. A percentage is null where the mean size is within the margin. Agreement between methods doesn't show that they're right.", "quantities": [{"quantity": "the relaxation volume with the Fermi level tied to the valence band's edge, in Å³", "methods_and_checks": ["Plane-wave PAW DFT, from supercells' stresses, with each method on its own lattice. Against measurements, and as a share of their mean size, HSE06 missed the volumes of 12 dopants in Si, Ge, GaAs and diamond by 20% on average, the pressure shifts of 16 levels in Si, Ge, GaAs and InP by 19%, and the traceless dipoles of 6 defects in Si and diamond by 26%, with every clear sign right. Most of those levels' shifts are largely the band's own. No other host was checked, and so no oxide or nitride."], "members": [{"member": "Ag on a site of Zn", "HSE06": 4.9, "DD-r²SCAN": 1.9, "HSEsol": 1.4}, {"member": "Al on a site of Zn", "HSE06": -8.5, "DD-r²SCAN": -8.8, "r²SCAN": -9.0}, {"member": "Na on a site of Zn", "HSE06": 4.8, "DD-r²SCAN": 3.4, "r²SCAN": 3.1}], "agreement": {"margin": 0.7, "all methods": {"on_each_member's_sign": {"agree": 3, "disagree": 0}, "on_each_pair's_order": {"agree": 2, "disagree": 0, "too_close_to_tell": 1}}, "DD-r²SCAN against HSE06": {"on_each_member's_sign": {"agree": 3, "disagree": 0}, "on_each_pair's_order": {"agree": 2, "disagree": 0, "too_close_to_tell": 1}, "mean_difference": -1.57, "mean_absolute_difference_as_percent_of_the_mean_size": 25.8, "mean_absolute_difference_in_changes_between_members_as_percent_of_their_mean_size": 20.1}, "r²SCAN against HSE06": {"on_each_member's_sign": {"agree": 2, "disagree": 0}, "on_each_pair's_order": {"agree": 1, "disagree": 0}, "mean_difference": -1.1, "mean_absolute_difference_as_percent_of_the_mean_size": 16.5, "mean_absolute_difference_in_changes_between_members_as_percent_of_their_mean_size": 9.0}}}]}